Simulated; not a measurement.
{"formula": "Lu5Si3O", "space_group": "I4/mcm", "property": "magnetic ground state among collinear orders", "method": {"name": "r²SCAN", "program": "dft", "known_error": "On metals with no moment on V to Ni or in an f shell in our tests, it told rightly whether a magnet has a net moment or is an antiferromagnet in 4 of 7, gave moments to 7 of 18 that have no magnetic order, and made weak magnets' moments several times too large. Its competing phases and elements may have used any of our builds. Put on one zero, their energies agreed within 0.13 meV per atom in nine of ten, but about one magnetic run in fifty ended in another state."}, "notes": ["The moments are spins alone, and a site's is that within a sphere whose radius is about 0.4 of its atom's shortest bond.", "A label such as Lu1 counts that element's sites, in the structure's order.", "The polarisation is averaged over about 0.1 eV."], "caution": "Some of these results are doubtful; see the notes after them.", "values": {"magnetic_order": "ferromagnetic", "kind_of_order_is_decided_in_this_method": true, "net_moment_μB_per_formula_unit": 0.97, "magnetisation_T": 0.062, "site_moments_μB": {"Lu1": 0.06, "Lu2": 0.04, "Si1": -0.04}, "spin_polarisation_at_fermi_level_percent": 71, "list_of_orders": [{"order": "parallel spins", "energy_meV_per_magnetic_atom": 0}, {"order": "no moments", "energy_meV_per_magnetic_atom": 5.5}]}, "structure": {"cell": {"a": 7.497, "c": 13.017}, "sites": [["Lu", "4c", 0, 0, 0], ["Lu", "16l", 0.1559, 0.6559, 0.1441], ["Si", "4a", 0, 0, 0.25], ["Si", "8h", 0.3602, 0.8602, 0], ["O", "4b", 0, 0.5, 0.25]], "relaxed_in": "r²SCAN", "starting_structure": "a guess, made by putting other elements into a known structure and scaling its cell"}, "ground_state": {"method": "r²SCAN", "program": "dft", "energy_above_hull_meV_per_atom": 34}, "notes_on_the_results": {"notes": ["By their coarse meshes of k-points, the list's energies can be several meV off.", "DFT often gives a metal weak moments that the real one lacks, so this one's may not be real.", "This is the lowest state found from seven collinear starts. The list's distances and energies, per Lu, are from rougher runs with fewer k-points, on the structure relaxed from parallel spins. With the full k-points, and relaxed only where that promised a gain, the best other state lies 5.2 meV per Lu higher. Most of the moment lies outside the spheres of the atoms that count as magnetic, so these energies aren't couplings between those atoms' spins."]}}